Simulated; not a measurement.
{"formula": "Gd4Zr3O12", "space_group": "P1", "property": "orbital make-up of the electronic states", "method": {"name": "r²SCAN, with Löwdin's projections of the states", "program": "our DFT code", "known_error": "In our tests on 61 crystals, our DFT code and VASP agreed within 0.05 eV on a centre and 1 point on a share nine times in ten, but another choice of orbitals often changes a share by 10 to 60% of itself, and typically moves a centre by 0.1 eV, or by 0.3 for an early metal's d and 0.7 for a metal's p."}, "notes": ["Our DFT code projects the states on free atoms' orbitals, made orthogonal by Löwdin's method, and our own script averages over energy, so counts and shares are approximate.", "A shell's centre is the mean energy of the middle 80% of its filled states, over all its element's atoms, and its marks are the means around their 10% and 90% points. Its count includes its share of the bonds, so a formally empty shell has one too.", "What a shell has below the lowest energy that is counted, as in the 2s bands of N, O and F, is left out, so its count can be short.", "r²SCAN puts Gd's filled 4f states about 3 eV too high, and its empty ones too low.", "Energies are from the valence-band top, and states are counted down to −12 eV. A shell may have gaps between its marks, so its centre is a mean and needn't be a level. Weight in a distant band can pull a mark far out, and the centre too.", "The shares of the highest filled and the lowest empty state are means over any states that are degenerate with them. Those within 0.3 eV can differ, since a flatter band nearby can outweigh that state.", "The rest of the states lies in shells that aren't named, such as most elements' outer s, or in no orbital, as between the atoms. Most metals' empty p shells aren't projected on, so their neighbours' counts and shares take in part of that weight.", "The d shell of Gd is wide enough to take in part of the neighbours' states, so its weight in the filled states can be too high.", "These states are calculated without spin–orbit coupling, which would split Gd 4f.", "The remaining notes are on the crystal's structure and ground state.", "The gap in r²SCAN is typically 20 to 30% too narrow, by our tests.", "r²SCAN can choose the wrong magnetic order, or give one to a crystal that really has none."], "caution": "The crystal's structure or ground state is in some doubt; see the notes after the results.", "values": {"filled_shells": {"Gd 5d": {"electrons_per_atom": 1.2, "centre_eV": -2.45, "lower_mark_eV": -3.6, "upper_mark_eV": -0.9}, "Gd 4f": {"electrons_per_atom": 7.1, "centre_eV": -1.9, "lower_mark_eV": -2.4, "upper_mark_eV": -1.2}, "Zr 4d": {"electrons_per_atom": 1.7, "centre_eV": -2.91, "lower_mark_eV": -3.8, "upper_mark_eV": -1.3}, "O 2p": {"electrons_per_atom": 4.9, "centre_eV": -1.88, "lower_mark_eV": -3.5, "upper_mark_eV": -0.4}}, "shares_within_0.3_eV_of_the_valence_band_top_percent": {"O 2p": 84, "Gd 4f": 11, "Gd 5d": 2, "Zr 4d": 1, "the rest": 3}, "shares_within_0.3_eV_of_the_conduction_band_bottom_percent": {"Zr 4d": 43, "Gd 4f": 24, "Gd 5d": 18, "O 2p": 8, "the rest": 6}, "shares_of_the_highest_filled_state_percent": {"O 2p": 83, "Gd 4f": 12, "Gd 5d": 2, "Zr 4d": 1, "the rest": 3}, "shares_of_the_lowest_empty_state_percent": {"Zr 4d": 44, "Gd 5d": 26, "Gd 4f": 17, "O 2p": 8, "the rest": 5}}, "structure": {"cell": {"a": 6.436, "b": 6.451, "c": 6.45, "alpha": 98.64, "beta": 99.85, "gamma": 99.16}, "sites": [["Gd", "1a", 0, 0, 0], ["Gd", "1a", 0.0926, 0.558, 0.254], ["Gd", "1a", 0.5329, 0.3015, 0.1723], ["Gd", "1a", 0.6974, 0.8347, 0.4734], ["Zr", "1a", 0.2514, 0.0898, 0.5564], ["Zr", "1a", 0.3866, 0.6921, 0.8578], ["Zr", "1a", 0.7775, 0.3944, 0.7242], ["O", "1a", 0.0728, 0.6033, 0.895], ["O", "1a", 0.2147, 0.2568, 0.302], ["O", "1a", 0.322, 0.7774, 0.5518], ["O", "1a", 0.3385, 0.0048, 0.9349], ["O", "1a", 0.4441, 0.3763, 0.7714], ["O", "1a", 0.4631, 0.6404, 0.1716], ["O", "1a", 0.5698, 0.1387, 0.4783], ["O", "1a", 0.7074, 0.7452, 0.8079], ["O", "1a", 0.8141, 0.5067, 0.4468], ["O", "1a", 0.8194, 0.2851, 0.0212], ["O", "1a", 0.9794, 0.1396, 0.6794], ["O", "1a", 0.988, 0.8807, 0.3076]], "relaxed_in": "r²SCAN", "starting_structure": "a guess, made by putting other elements into another crystal's structure, and relaxing or resizing it with learned potentials"}, "ground_state": {"method": "r²SCAN", "program": "our DFT code", "energy_above_hull_meV_per_atom": 10, "magnetic_order": "ferrimagnetic"}, "notes_on_the_results": {"notes": ["The remaining notes are on the crystal's structure and ground state.", "The crystal lies 10 meV per atom above another structure of this formula, one built by analogy with a form of Y₄Zr₃O₁₂, in space group P-1.", "Its opposed Gd moments are equal, as in an antiferromagnet, and it counts as ferrimagnetic only because no symmetry relates their sites."]}, "run_times": {"this_property": ["Our DFT code, r²SCAN single point with density of states (19 atoms, 4×4×4 k-mesh, 9×9×9 k-mesh for the density of states, spin-polarised): 3.9 min on 16 vCPUs (AMD EPYC)."]}}